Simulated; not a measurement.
{"property": "local vibrational modes of a defect", "host": "bixbyite In₂O₃", "formula": "In2O3", "defect": "Hf on a site of In paired with an interstitial O", "symbol": "Hf_In–O_i", "charge": "+1", "space_group_of_the_host": "Ia-3", "series": ["Local modes of an interstitial O paired with another defect, in bixbyite In₂O₃", "Local modes of Hf_In–O_i in bixbyite In₂O₃, by charge", "Local modes of Hf_In–O_i(+1) across hosts"], "method": "Every value is calculated by DFT, and not measured, in the plane-wave PAW program VASP 6.6.1, and is in the meta-GGA r²SCAN unless it's under another method's name. The cell has 80 sites, on the lattice of r²SCAN in our DFT code, with one mean-value k-point, a cutoff of 500 eV and the PAW files Hf_sv_GW, In_d and O_GW_new. Its charge has a uniform background, and its forces no correction for that. Each run began with a rough one in PBEsol, from neutral atoms, whose mismatch in charge can set off a BRMIX warning there. The form and spin that it starts from were the lowest at this charge in HSE06, in a search of many sites, shapes and spins in our DFT code, on an earlier build, in which this charge is stable for some Fermi levels. That leaves out states whose carrier spreads into the host's bands. Such a search misses a lower form in about 4% of cases. r²SCAN relaxed that start, and moved the light atom (O#1) by ±0.02 Å along three axes. The other force constants began as the perfect supercell's in r²SCAN, with guessed springs for new bonds. Those that a local mode needs were then calculated, by further moves along it, until at least 95% of it lay along calculated moves. That analysis is by our own code. To compare methods, the screened hybrid HSE06 and the GGAs PBEsol and RPBE were each set to relax the defect in that cell, and to move it there along the highest of those modes, up to three (only the highest of a degenerate set), allowing for a small change in their shape. All keep that one lattice. Each method's own would change its values. There is no dispersion term, spin–orbit coupling, temperature or zero-point expansion of the lattice.", "lab_check": "For modes of heavier atoms, r²SCAN passed a check against 45 measured lines in semiconductors, with none in an oxide. It found no mode for one. Its harmonic values of the rest were 2.0% off on average and 9% at worst, and its changes between defects in one host were 8% off, with the right sign in 269 of the 270 that were over 3%. HSE06 was about 2% off, and PBEsol and RPBE 3 to 4% too low. Over both H and heavier atoms, 45 isotope shifts were 4.6% off. Most of the measured lines were read in abstracts, reviews and tables, and no mode in a gap of the host's bands was among them.", "known_error": "In 95 defects in oxides, nitrides and other crystals with wide gaps, a cell of about twice this size changed local modes by 0.5% on average and 2.6% at most, but for one that relaxed otherwise. A 2×2×2 k-mesh changed those of about 120 defects by 0.2% on average and 3% at most. Harder PAW files at 950 eV changed 115 defects' modes by 0.5% on average and 7% at most. Moving every atom changed three defects' by at most 0.2%. A mode near a band's edge can count as local in one cell and not in another, and one can be missed if it's weakly localised, above all in a gap, or if it lies mostly on a displaced neighbour. Under 1,000 cm⁻¹ HSE06's values, which come from its forces, are now and then rough. ", "definitions": "A local mode here lies outside the perfect crystal's phonon bands (over 1% above their top, or in a gap and 2.5% clear of them), and has at least 30% of its kinetic energy on the light atoms and their neighbours. The defect's other atoms may have modes of their own, which are given apart, and only where they were calculated and lie over 2% above the bands. The point group is that of the atoms within about 3 Å of the defect, to 0.05 Å. Modes that it makes degenerate are given as one, at their mean, since the cell's shape and its k-points can split them, and can lower the point group too. Wavenumbers are harmonic unless they're called anharmonic, and are for each element's commonest isotope. Whether a mode shows in infrared absorption or Raman scattering isn't calculated. A light atom's force constants and own wavenumbers are with every other atom held, along its three principal axes, and aren't lines of a spectrum. Its quartiles are those of the wavenumbers among which its kinetic energy along that axis is shared once all atoms move. Inside the host's bands these are rough, since they rest mostly on the perfect crystal's force constants, and are no sharp lines. A small v is a vacancy.", "notes": ["The perfect host's force constants were calculated with the PAW file In_d_GW in place of In_d."], "structure_in_r²SCAN": {"shape": "One O lies between the sites, with 1 O at 1.48 Å, 1 Hf at 2.08 Å and 1 In at 2.13 Å. One Hf lies on a 6-fold site of In, with 7 O at 2.07 to 2.19 Å. Those two atoms are 2.08 Å apart. Of the host's other atoms, these have drawn apart: In–O from 2.21 to 3.00 Å.", "point_group": "C1", "atoms_Å": {"O#1": "0.000 0.000 0.000", "O#2": "1.230 -0.094 0.813", "Hf#3": "-0.231 -1.518 1.401", "In#4": "0.113 1.634 -1.363", "O#5": "-1.216 0.045 2.343"}, "largest_force_left_eV/Å": 0.007}, "electrons_in_r²SCAN": {"net_spin_μB": 0, "least_gap_within_one_spin_at_the_k_point_eV": 2.6, "energies_of_other_net_spins_above_it_unrelaxed_eV": {"2 μB": 2.64}}, "top_of_the_host's_phonon_bands_in_r²SCAN": "628 cm⁻¹, from the force constants of a perfect cell of 160 sites. Those lack the long-range field of the longest longitudinal optical waves, which may lie higher, or in a gap. Without that field a gap among the optical bands can also close, and a mode in it then isn't listed.", "local_modes": [{"r²SCAN_wavenumber_cm⁻¹": 916, "degeneracy": 1, "lies": "46% above the host's phonon bands", "motion": "It mainly stretches O#2–O#1.", "shares_of_its_kinetic_energy": {"O#2": 0.5, "O#1": 0.49}, "moves_for_a_longest_of_1": {"O#1": "-0.72 0.24 -0.62", "O#2": "0.88 0.08 0.46"}, "changes_of_bonds_with_those_moves": {"O#1–O#2": 1.94, "O#1–Hf#3": 0.53, "O#1–In#4": -0.56}, "direction_of_O#1's_move": "15° from a ⟨110⟩ direction", "isotopes_in_r²SCAN": [{"change": "¹⁸O in place of ¹⁶O at O#1", "wavenumber_cm⁻¹": 891, "shift_cm⁻¹": -24.7}, {"change": "¹⁸O in place of ¹⁶O at O#2", "wavenumber_cm⁻¹": 890, "shift_cm⁻¹": -25.6}], "by_method_cm⁻¹": {"r²SCAN": 916, "HSE06": 1003, "PBEsol": 907, "RPBE": 881, "r²SCAN on a shifted 2×2×2 k-mesh": 916}, "methods'_range_as_%_of_their_mean": 13.1}, {"r²SCAN_wavenumber_cm⁻¹": 663, "degeneracy": 1, "lies": "6% above the host's phonon bands, but so near them that the longest longitudinal optical waves, which the cell lacks, may reach it", "motion": "O#1 moves to and fro between Hf#3 and In#4, lengthening one distance as it shortens the other: an asymmetric stretch.", "shares_of_its_kinetic_energy": {"O#1": 0.4, "O#5": 0.21, "O#2": 0.06}, "moves_for_a_longest_of_1": {"O#1": "-0.36 -0.73 0.58", "O#2": "0.32 0.10 0.20", "In#4": "0.01 0.04 -0.03", "O#5": "0.34 -0.51 -0.40"}, "changes_of_bonds_with_those_moves": {"O#1–O#2": 0.3, "O#1–Hf#3": -1.0, "O#1–In#4": 1.0}, "direction_of_O#1's_move": "16° from a ⟨111⟩ direction", "isotopes_in_r²SCAN": [{"change": "¹⁸O in place of ¹⁶O at O#1", "wavenumber_cm⁻¹": 651, "shift_cm⁻¹": -11.2}, {"change": "¹⁸O in place of ¹⁶O at O#5", "wavenumber_cm⁻¹": 657, "shift_cm⁻¹": -6.0}], "by_method_cm⁻¹": {"r²SCAN": 663, "HSE06": 664, "PBEsol": 646, "RPBE": 653, "r²SCAN on a shifted 2×2×2 k-mesh": 663}, "methods'_range_as_%_of_their_mean": 2.7}], "light_atoms_in_r²SCAN": [{"atom": "O#1", "neighbours_Å": {"O#2": 1.478, "Hf#3": 2.078, "In#4": 2.131}, "principal_axes": [{"axis": "-0.48 0.49 -0.73", "force_constant_eV/Å²": 30.1, "own_wavenumber_cm⁻¹": 715, "quartiles_cm⁻¹": [570, 660, 920]}, {"axis": "0.82 0.54 -0.18", "force_constant_eV/Å²": 16.3, "own_wavenumber_cm⁻¹": 526, "quartiles_cm⁻¹": [200, 540, 660]}, {"axis": "-0.31 0.68 0.66", "force_constant_eV/Å²": 3.6, "own_wavenumber_cm⁻¹": 247, "quartiles_cm⁻¹": [190, 210, 220]}]}], "bonds_by_method_Å": {"O#1–O#2": {"r²SCAN": 1.478, "HSE06": 1.444, "PBEsol": 1.469, "RPBE": 1.49, "r²SCAN on a shifted 2×2×2 k-mesh": 1.478}}, "host_crystal": {"primitive_cell_Å": ["5.0785 5.0785 5.0785", "5.0785 -5.0785 -5.0785", "-5.0785 5.0785 -5.0785"], "supercell_matrices": {"80 sites": [[1, 0, 1], [0, 1, 1], [-1, -1, 0]]}}, "run_times": ["r²SCAN relaxation, force constants and local modes, in VASP, in the small cell (81 atoms): 3,058 s on 16 vCPUs (Intel Xeon).", "HSE06 relaxation and displacements, in VASP, in the small cell (81 atoms): 2,804 s on 32 vCPUs (AMD EPYC).", "PBEsol relaxation and displacements, in VASP, in the small cell (81 atoms): 504 s on 16 vCPUs (AMD EPYC).", "RPBE relaxation and displacements, in VASP, in the small cell (81 atoms): 590 s on 16 vCPUs (AMD EPYC).", "r²SCAN relaxation and displacements, in VASP, in the small cell, on a 2×2×2 k-mesh (81 atoms): 1,434 s on 32 vCPUs (AMD EPYC).", "r²SCAN single point at another spin, in VASP, in the small cell (81 atoms): 409 s on 16 vCPUs (AMD EPYC)."]}